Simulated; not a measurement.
{"formula": "Lu4Zr3O12", "space_group": "P1", "property": "phonon spectrum", "method": {"name": "harmonic phonons by finite displacements in r²SCAN", "program": "The DFT code for the forces and phonopy 4.13 for the interpolation, with our own scripts for the force constants and sums", "known_error": "In our tests of r²SCAN on insulators without moments, the highest optical frequency at Γ, without any longitudinal shift, was typically 1.3% from the measured one (91 crystals) and the entropy at 298 K 1.2% (62), with nine in ten within about 6 and 4%, but one soft polar mode was 30% too low."}, "notes": ["The force constants are from frozen waves at 8 distinct wavevectors, on a superlattice that is at least 12 Å across.", "The LO–TO splitting is from Born charges and ε∞ found by perturbation theory with r²SCAN.", "The optical frequencies at Γ are without the shift of the longitudinal modes.", "The sums over the modes are given whether or not the crystal survives to each temperature, and leave out anharmonicity and thermal expansion.", "An instability between the calculated wavevectors could be missed, as could a weak one to a uniform strain.", "The Debye temperature is that of a Debye spectrum with the same mean frequency, and can lie far from the usual one, which rests on the sound waves.", "The dispersion's lines are in the reciprocal axes of the conventional cell, and run from Γ up to the wave that doubles the primitive cell. A point with * is interpolated, which is least sure for the lowest branches, and can make a real mode imaginary. At ζ = 0 the longitudinal modes have their shift for that direction.", "Wavevectors q are in the reciprocal axes of the conventional cell.", "The remaining notes are on the crystal's structure and ground state.", "The gap in r²SCAN is typically 20 to 30% too narrow, by our tests."], "values": {"has_imaginary_modes": false, "highest_frequency_cm-1": 728, "optical_frequencies_at_gamma_cm-1": [92, 94, 103, 112, 118, 125, 128, 149, 151, 156, 160, 174, 180, 184, 193, 219, 220, 235, 257, 275, 290, 291, 299, 319, 326, 332, 336, 351, 361, 363, 369, 378, 385, 399, 408, 419, 425, 426, 432, 464, 485, 494, 515, 525, 536, 542, 559, 568, 579, 601, 606, 657, 675, 720], "highest_longitudinal_frequency_at_gamma_cm-1": 725, "frequencies_at_zone_boundary_cm-1": {"q = (1/2, 0, 1/2)": [53, 79, 87, 92, 103, 106, 110, 117, 117, 128, 131, 140, 147, 171, 180, 188, 203, 215, 225, 226, 231, 252, 264, 287, 295, 298, 306, 313, 326, 331, 347, 359, 364, 371, 387, 398, 416, 420, 426, 437, 448, 458, 478, 485, 496, 524, 543, 551, 554, 570, 582, 597, 613, 643, 655, 691, 726], "q = (1/2, 1/2, 1/2)": [56, 65, 73, 99, 105, 111, 115, 118, 122, 128, 128, 132, 145, 164, 195, 201, 208, 211, 219, 225, 242, 250, 260, 272, 288, 290, 305, 313, 322, 324, 329, 332, 377, 381, 391, 398, 412, 422, 429, 437, 450, 458, 470, 480, 520, 530, 537, 540, 556, 558, 582, 602, 632, 641, 669, 683, 722], "q = (0, 1/2, 1/2)": [59, 72, 86, 94, 100, 104, 110, 117, 124, 126, 132, 137, 158, 173, 178, 186, 204, 210, 216, 221, 243, 255, 267, 285, 295, 298, 311, 322, 327, 337, 345, 350, 362, 369, 377, 397, 409, 415, 430, 433, 455, 459, 477, 482, 496, 531, 540, 554, 558, 570, 577, 588, 610, 642, 671, 685, 723], "q = (1/2, 1/2, 0)": [65, 74, 89, 95, 98, 100, 110, 117, 124, 128, 137, 138, 156, 170, 180, 190, 203, 212, 218, 222, 242, 251, 258, 280, 294, 302, 306, 320, 330, 331, 340, 349, 358, 375, 379, 393, 408, 416, 432, 441, 447, 474, 478, 486, 501, 529, 533, 552, 555, 572, 580, 599, 616, 634, 660, 688, 725], "q = (1/2, 0, 0)": [71, 79, 82, 84, 97, 101, 102, 116, 126, 131, 132, 145, 150, 159, 173, 178, 197, 208, 222, 227, 235, 258, 280, 283, 293, 299, 314, 321, 327, 338, 349, 355, 363, 376, 382, 393, 410, 416, 426, 429, 459, 476, 482, 489, 502, 513, 534, 547, 560, 563, 577, 601, 622, 635, 651, 688, 728], "q = (0, 1/2, 0)": [72, 76, 80, 84, 94, 101, 106, 109, 125, 133, 136, 142, 149, 162, 183, 189, 194, 202, 213, 223, 244, 257, 283, 288, 298, 303, 310, 318, 326, 335, 336, 354, 365, 371, 382, 395, 411, 415, 422, 434, 449, 463, 487, 493, 506, 527, 535, 544, 556, 568, 572, 594, 609, 645, 665, 678, 726], "q = (0, 0, 1/2)": [73, 74, 80, 83, 94, 98, 108, 110, 124, 125, 136, 138, 154, 169, 174, 190, 196, 204, 219, 230, 238, 261, 273, 290, 291, 302, 312, 316, 327, 335, 341, 348, 359, 376, 385, 397, 418, 423, 429, 436, 461, 461, 475, 493, 502, 507, 538, 545, 557, 563, 576, 597, 619, 649, 661, 683, 721]}, "dispersion_cm-1": {"(ζ, 0, 0)": {"ζ = 0": [0, 0, 0, 93, 94, 104, 112, 119, 126, 129, 149, 151, 156, 160, 175, 181, 191, 193, 219, 220, 238, 274, 275, 291, 291, 306, 322, 328, 335, 347, 351, 361, 369, 374, 385, 395, 407, 417, 424, 426, 432, 464, 485, 494, 512, 522, 532, 540, 559, 568, 574, 596, 604, 650, 658, 690, 725], "ζ = 1/4*": [44, 46, 74, 91, 97, 103, 108, 114, 123, 130, 143, 147, 149, 161, 166, 185, 191, 199, 218, 229, 240, 265, 278, 285, 294, 302, 317, 324, 328, 345, 352, 357, 365, 376, 383, 396, 405, 418, 424, 426, 454, 464, 480, 493, 510, 518, 531, 543, 559, 566, 578, 594, 614, 645, 654, 689, 726], "ζ = 1/2": [71, 79, 82, 84, 97, 101, 102, 116, 126, 131, 132, 145, 150, 159, 173, 178, 197, 208, 222, 227, 235, 258, 280, 283, 293, 299, 314, 321, 327, 338, 349, 355, 363, 376, 382, 393, 410, 416, 426, 429, 459, 476, 482, 489, 502, 513, 534, 547, 560, 563, 577, 601, 622, 635, 651, 688, 728]}, "(0, ζ, 0)": {"ζ = 0": [0, 0, 0, 93, 94, 103, 114, 120, 127, 128, 149, 153, 158, 161, 174, 184, 187, 193, 219, 220, 235, 273, 280, 291, 298, 305, 319, 328, 333, 339, 356, 361, 368, 372, 380, 398, 402, 419, 423, 426, 432, 462, 484, 494, 514, 523, 536, 540, 559, 568, 574, 585, 604, 645, 675, 682, 721], "ζ = 1/4*": [43, 46, 70, 91, 95, 102, 110, 118, 122, 126, 138, 145, 155, 167, 178, 185, 190, 196, 213, 225, 241, 265, 281, 289, 301, 307, 311, 322, 327, 334, 347, 359, 364, 374, 385, 396, 403, 415, 423, 435, 444, 456, 484, 495, 512, 528, 533, 538, 559, 570, 572, 589, 607, 645, 671, 679, 724], "ζ = 1/2": [72, 76, 80, 84, 94, 101, 106, 109, 125, 133, 136, 142, 149, 162, 183, 189, 194, 202, 213, 223, 244, 257, 283, 288, 298, 303, 310, 318, 326, 335, 336, 354, 365, 371, 382, 395, 411, 415, 422, 434, 449, 463, 487, 493, 506, 527, 535, 544, 556, 568, 572, 594, 609, 645, 665, 678, 726]}, "(0, 0, ζ)": {"ζ = 0": [0, 0, 0, 92, 94, 104, 115, 118, 125, 129, 150, 154, 156, 160, 176, 183, 186, 195, 220, 226, 235, 267, 279, 290, 291, 299, 323, 327, 332, 340, 354, 361, 364, 378, 385, 398, 407, 418, 424, 425, 432, 463, 483, 494, 513, 525, 536, 541, 559, 560, 568, 598, 606, 652, 666, 683, 720], "ζ = 1/4*": [41, 46, 69, 92, 96, 101, 111, 113, 117, 129, 140, 146, 156, 165, 177, 183, 195, 198, 219, 227, 238, 265, 275, 289, 294, 301, 312, 321, 330, 339, 346, 353, 366, 372, 386, 400, 410, 424, 427, 432, 445, 462, 476, 493, 510, 517, 536, 543, 559, 561, 573, 595, 614, 651, 664, 683, 721], "ζ = 1/2": [73, 74, 80, 83, 94, 98, 108, 110, 124, 125, 136, 138, 154, 169, 174, 190, 196, 204, 219, 230, 238, 261, 273, 290, 291, 302, 312, 316, 327, 335, 341, 348, 359, 376, 385, 397, 418, 423, 429, 436, 461, 461, 475, 493, 502, 507, 538, 545, 557, 563, 576, 597, 619, 649, 661, 683, 721]}}, "density_of_states": {"bin_width_cm-1": 40, "percent_of_modes": [0, 4, 10, 9, 7, 7, 5, 8, 8, 7, 7, 5, 4, 7, 5, 3, 3, 2, 2]}, "mean_frequency_cm-1": 338, "mean_frequency_by_element_cm-1": {"Lu": 137, "Zr": 224, "O": 433}, "debye_temperature_of_the_mean_frequency_K": 647, "widest_gap_cm-1": 23, "branch_groups": [{"branches": 56, "range_cm-1": [0, 697], "kinetic_energy_percent": {"O": 63, "Lu": 21, "Zr": 16}}, {"branches": 1, "range_cm-1": [720, 728], "kinetic_energy_percent": {"O": 98}}], "zero_point_energy_meV_per_atom": 62.8, "vibrational_free_energy_meV_per_atom": {"50 K": 63, "100 K": 61, "200 K": 51, "298 K": 34, "600 K": -56, "1000 K": -232}, "vibrational_entropy_J_per_K_mol_atoms": {"50 K": 1.5, "100 K": 5.2, "200 K": 13.4, "298 K": 20.5, "600 K": 35.7, "1000 K": 47.9}, "isochoric_heat_capacity_J_per_K_mol_atoms": {"50 K": 3.2, "100 K": 8.2, "200 K": 15.7, "298 K": 19.5, "600 K": 23.3, "1000 K": 24.3}, "isochoric_specific_heat_at_298_K_J_per_g_K": 0.318, "mean_on_site_force_constant_N_per_m": {"Lu": 251, "Zr": 337, "O": 197}, "rms_displacement_along_one_axis_at_298_K_Å": {"Lu": 0.065, "Zr": 0.062, "O": 0.077}, "rms_displacement_along_one_axis_at_0_K_Å": {"Lu": 0.029, "Zr": 0.033, "O": 0.054}, "rms_displacement_by_axis_at_298_K_Å": {"Lu": {"a": 0.065, "b": 0.065, "c": 0.066}, "Zr": {"a": 0.059, "b": 0.064, "c": 0.063}, "O": {"a": 0.075, "b": 0.078, "c": 0.079}}}, "structure": {"cell": {"a": 6.299, "b": 6.316, "c": 6.323, "alpha": 99.11, "beta": 99.59, "gamma": 99.35}, "sites": [["Lu", "1a", 0, 0, 0], ["Lu", "1a", 0.0888, 0.5499, 0.2497], ["Lu", "1a", 0.5334, 0.2961, 0.1751], ["Lu", "1a", 0.7014, 0.8251, 0.469], ["Zr", "1a", 0.2505, 0.0791, 0.5487], ["Zr", "1a", 0.3924, 0.6916, 0.8607], ["Zr", "1a", 0.7807, 0.3843, 0.7216], ["O", "1a", 0.0733, 0.5954, 0.9026], ["O", "1a", 0.2138, 0.256, 0.2942], ["O", "1a", 0.3155, 0.7618, 0.544], ["O", "1a", 0.3358, 0.0069, 0.9359], ["O", "1a", 0.4482, 0.3698, 0.7642], ["O", "1a", 0.4697, 0.6304, 0.1752], ["O", "1a", 0.5707, 0.1211, 0.4586], ["O", "1a", 0.7136, 0.7542, 0.8036], ["O", "1a", 0.817, 0.5025, 0.442], ["O", "1a", 0.8163, 0.2733, 0.0268], ["O", "1a", 0.9744, 0.125, 0.6782], ["O", "1a", 0.9806, 0.8699, 0.2945]], "relaxed_in": "r²SCAN", "starting_structure": "a guess, made by putting other elements into another crystal's structure, and relaxing or resizing it with learned potentials"}, "ground_state": {"method": "r²SCAN", "program": "dft", "energy_above_hull_meV_per_atom": 0, "magnetic_order": "none"}, "notes_on_the_results": {"notes": ["The zone's boundary is listed only where a wave doubles the cell. The softest mode there has 65% of its kinetic energy on Lu, 18% on Zr and 17% on O. O moves furthest."]}, "run_times": {"this_property": ["r²SCAN single point, 115 runs (19 atoms, 4×4×4 k-mesh): 32 to 49 s each on 4 vCPUs (AMD EPYC), summing to 75 min.", "r²SCAN single point, 399 runs (38 atoms, 32 k-points): 13 to 54 s each on 16 vCPUs, summing to 2.3 h.", "r²SCAN DFPT permittivity and Born charges with their ground state (19 atoms, 48 k-points, further k-points of its own for the field's response): 25 s on 16 vCPUs (AMD EPYC).", "phonopy, phonon spectrum and thermal properties from given force constants (19 atoms): 10 s on 4 vCPUs (AMD EPYC).", "phonopy, phonon density of states from given force constants (19 atoms): 5 s on 4 vCPUs (AMD EPYC).", "phonopy, phonon dispersion from given force constants (19 atoms): 2 s on 4 vCPUs (AMD EPYC).", "Together these used 42 vCPU-hours."]}}